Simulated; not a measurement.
{"material": "Pm-3m YAg(110) on P2₁2₁2₁ BaSiO₃(001)", "family": "metals on semiconductors and insulators", "design": {"substrate": "BaSiO3", "film": "YAg", "fit": 1}, "method": "One abrupt interface between two stoichiometric slabs in vacuum, at 0 K, with the film strained to the substrate. Indices are on the axes of each space group's standard setting. Each crystal was relaxed beforehand in r²SCAN+rVV10 in VASP. The learned potential PET-MAD ranked its faces and endings, and with D3 chose the arrangement, and but for magnetic metals and some other magnets set the film's thinning and inner displacements and each slab's far face, which DFT holds as they are. r²SCAN+rVV10 in our DFT code (PAW, 480 eV, dipole correction) relaxed up to 6 Å on each side of the interface, and the same atoms of each slab alone, for up to three pairs of endings. The values are those of the pair with the highest work of separation less the cost of its two cuts, which is the potential's less what the bare slabs gain in DFT. Band edges are those of the unstrained bulk crystals in HSE06, plus any spin–orbit shift from r²SCAN in VASP, lined up by the atoms' potentials in each slab's middle, and followed to the interface along any field there.", "check_against_measurements": {"summary": "The barriers were compared with published measurements on 249 pairs, whatever face was measured and with a pair's two barriers related by its measured gap, and were 0.45 eV off for electrons and 0.53 for holes (root mean square), with the largest misses on wide gaps. Their differences between two substrates under one metal beat predicting none, though for electrons only narrowly without the gaps of over 5 eV, but those between two metals on one substrate didn't: they were 0.44 eV off against 0.38, though 70% of those measured at 0.2 eV or more had the right sign. The works were compared with those of 62 pairs, mostly from liquid drops on ceramics or glass and then raised by 28% (the median by which the solid metals' calculated surface energies exceed their liquids' measured surface tensions), and were 0.76 J/m² too high on average, most of all on nitrides, SiC and diamond, and their differences were worse than predicting none (1.04 against 0.54 J/m²). The dipole is unchecked. Where two metals' barriers were calculated to differ by 0.65 eV or more, the measured difference was typically a third of that, so a ranking of metals is the calculation's, and may not hold in real contacts. The 25 electron barriers that were calculated at 0.6 eV or less, with 1.5 eV or more for holes, were 0.5 eV too low on average. About a fifth of the library was added after this comparison: most of its magnets, ordered alloys and semimetals, every crystal of over 24 atoms, and those with Pr, Nd or a noble gas. Eleven electron barriers with those metals, seven of them Cr's, were then 0.77 eV off, or 0.43 without Cr on BN, which was 2.2 eV too low. Three more were stopped unfinished.", "properties": {"electron barrier": {"bar": "missed, with an error in a change of substrate of 0.63 eV, against a bar of 0.40 and 1.31 for predicting no change", "least_change_taken_as_resolved": "0.65 eV"}, "hole barrier": {"bar": "missed, with an error in a change of substrate of 0.80 eV, against a bar of 0.40 and 1.71 for predicting no change", "least_change_taken_as_resolved": "0.8 eV"}}, "failed": {"a barrier's change between two metals on one substrate": "an error of 0.44 eV, against a bar of 0.40 and 0.38 for predicting no change", "work of separation": "an error in a change of 1.04 J/m², against a bar of 0.45 and 0.54 for predicting no change"}}, "known_limit": "Against measurements of liquid metals on crystals with a gap, this method's works of separation did worse than predicting no change. They are those of ideal, clean faces, and can be many times the measured ones, above all on diamond, SiC and nitrides.", "warnings": ["Nothing tests how far the two crystals would react in time, or whether this interface could be grown. Other faces, endings or oxygen contents can give very different values."], "caution": "Some of these results are doubtful; see the notes after them.", "substrate": {"formula": "BaSiO3", "space_group": "P2_12_12_1", "lattice_lengths_A": [4.569, 5.577, 12.419], "face": "(001)", "cells_in_the_ending": 1, "outer_planes_before_relaxing": "O, Ba at 0.3 Å, SiO at 1.0 Å, O at 1.5 Å", "on_the_relaxed_bare_face": "each element's outermost atom lies at a depth of 0.0 Å for O, 0.3 Å for Ba and 1.1 Å for Si", "hse06_gap_eV": 6.46, "r2scan_rvv10_gap_without_spin_orbit_coupling_eV": 5.34, "spin_orbit_coupling_included": true, "bare_ionisation_energy_eV": 6.36, "bare_electron_affinity_eV": -0.1}, "film": {"formula": "YAg", "space_group": "Pm-3m", "lattice_lengths_A": [3.61, 3.61, 3.61], "face": "(110)", "cells_in_the_ending": 1, "outer_planes_before_relaxing": "YAg, YAg at 2.6 Å", "on_the_relaxed_bare_face": "each element's outermost atom lies at a depth of 0.0 Å for Y and 0.2 Å for Ag", "note": "The lattice lengths are the unstrained crystal's, and the bare levels the strained film's.", "bare_work_function_eV": 3.44}, "fit": "7 cells of YAg(110) on 5 of BaSiO₃(001), with [2-21] along [2-10], in 127.4 Å² and 220 atoms; the film is strained by +2.5% and −3.6% in the plane and +0.7% along its normal", "values": {"electron_barrier_eV": 1.44, "hole_barrier_eV": 5.02, "work_of_separation_J_per_m2": 0.99, "shortest_distance_across_A": 2.17, "interface_dipole_eV": 2.09}, "standard_errors": {}, "definitions": {"electron_barrier_eV": "The substrate's conduction edge less the Fermi level.", "hole_barrier_eV": "The Fermi level less the substrate's valence edge.", "work_of_separation_J_per_m2": "The energy to part the interface into two relaxed slabs, with the film still strained.", "shortest_distance_across_A": "The shortest distance between an atom of the substrate and one of the film.", "interface_dipole_eV": "How far joining raises the film's levels against the substrate's, from where a common vacuum level puts them."}, "search": ["the learned potential PET-MAD, with D3's dispersion, relaxed 32 placings, and has a work of separation of 1.04 J/m² for this one", "BaSiO₃ ends, before relaxing and in one cell of its face, in O, Ba at 0.3 Å, SiO at 1.0 Å, O at 1.5 Å", "YAg ends, before relaxing and in one cell of its face, in YAg, YAg at 2.6 Å"], "other_endings": [], "bonding": "shortest distance across 2.17 Å (Y–O, the film's atom first); contacts within 1.17 times their covalent radii and 0.7 Å of both atoms' shortest: Y–O 3.9 per nm² at 2.17–2.23 Å, Ag–Ba 6.3 per nm² at 3.47–4.15 Å, Y–Ba 1.6 per nm² at 3.66–3.77 Å", "structure": {"cell_A": [[-9.139, 5.577, 0.0], [-4.569, -11.153, 0.0], [0.0, 0.0, 43.2]], "symbols": "O Ba O Si O O Si O Ba O O Ba O Si O O Si O Ba O O Ba O Si O O Si O Ba O O Ba O Si O O Si O Ba O O Ba O Si O O Si O Ba O O Ba O Si O O Si O Ba O O Ba O Si O O Si O Ba O O Ba O Si O O Si O Ba O O Ba O Si O O Si O Ba O O Ba O Si O O Si O Ba O O Ba O Si O O Si O Ba O O Ba O Si O O Si O Ba O O Ba O Si O O Si O Ba O O Ba O Si O O Si O Ba O O Ba O Si O O Si O Ba O Y Ag Y Ag Y Ag Y Ag Y Ag Y Ag Y Ag Y Ag Y Ag Y Ag Y Ag Y Ag Y Ag Y Ag Y Ag Y Ag Y Ag Y Ag Y Ag Y Ag Y Ag Y Ag Y Ag Y Ag Y Ag Y Ag Y Ag Y Ag Y Ag Y Ag Y Ag Y Ag Y Ag Y Ag Y Ag", "substrate_atoms": 150, "positions_from_the_learned_potential_A": [[-5.67, -3.3, 6.83], [-7.88, -1.78, 7.12], [-5.67, -0.42, 7.62], [-5.37, -4.45, 7.89], [-8.3, -4.4, 8.27], [-6.01, -4.06, 9.4], [-7.64, -3.92, 9.72], [-7.93, -2.35, 9.91], [-5.59, -1.04, 10.57], [-7.98, -4.91, 10.92], [-5.73, -2.15, 12.96], [-8.08, -3.82, 13.28], [-5.74, -5.13, 13.87], [-6.04, -1.11, 14.13], [-7.66, -1.22, 14.5], [-5.38, -1.57, 15.59], [-8.33, -1.68, 15.96], [-8.03, -3.24, 16.22], [-5.8, -4.54, 16.81], [-8.01, -0.64, 17.13], [-5.68, -3.54, 19.3], [-7.9, -1.85, 19.4], [-5.63, -0.54, 20.09], [-5.38, -4.58, 20.46], [-8.31, -4.54, 20.84], [-6.06, -4.14, 21.94], [-7.68, -3.84, 22.2], [-7.89, -2.25, 22.14], [-5.44, -1.25, 22.8], [-8.19, -4.54, 23.56], [-5.67, 2.27, 6.83], [-7.88, 3.79, 7.12], [-10.24, -6.0, 7.62], [-5.37, 1.13, 7.89], [-8.3, 1.17, 8.27], [-6.01, 1.52, 9.4], [-7.64, 1.66, 9.72], [-7.93, 3.23, 9.91], [-10.16, -6.62, 10.57], [-7.98, 0.66, 10.92], [-5.73, 3.43, 12.96], [-8.08, 1.76, 13.28], [-5.74, 0.45, 13.87], [-10.61, -6.68, 14.13], [-7.66, 4.36, 14.5], [-9.95, -7.15, 15.59], [-8.33, 3.89, 15.96], [-8.03, 2.34, 16.22], [-5.8, 1.03, 16.81], [-12.58, -6.22, 17.13], [-5.64, 2.08, 19.22], [-7.9, 3.7, 19.44], [-10.25, -6.15, 20.18], [-5.33, 1.01, 20.36], [-8.3, 0.95, 20.86], [-5.99, 1.48, 21.83], [-7.59, 1.54, 22.24], [-7.96, 3.09, 22.39], [-10.12, -6.85, 22.92], [-7.76, 0.5, 23.48], [-10.24, 2.27, 6.83], [-3.31, -1.78, 7.12], [-1.1, -0.42, 7.62], [-9.94, 1.13, 7.89], [-3.73, -4.4, 8.27], [-10.58, 1.52, 9.4], [-3.07, -3.92, 9.72], [-3.36, -2.35, 9.91], [-1.02, -1.04, 10.57], [-3.41, -4.91, 10.92], [-1.16, -2.15, 12.96], [-3.52, -3.82, 13.28], [-10.31, 0.45, 13.87], [-1.47, -1.11, 14.13], [-3.09, -1.22, 14.5], [-0.81, -1.57, 15.59], [-3.76, -1.68, 15.96], [-3.46, -3.24, 16.22], [-10.37, 1.03, 16.81], [-3.44, -0.64, 17.13], [-10.19, 2.03, 19.31], [-3.3, -1.9, 19.38], [-1.13, -0.58, 20.2], [-9.91, 0.94, 20.44], [-3.76, -4.52, 20.85], [-10.57, 1.34, 21.93], [-3.04, -3.95, 22.22], [-3.23, -2.37, 22.28], [-0.98, -1.14, 22.97], [-3.46, -4.85, 23.49], [-5.67, -8.88, 6.83], [-7.88, -7.36, 7.12], [-5.67, -6.0, 7.62], [-5.37, -10.03, 7.89], [-3.73, 1.17, 8.27], [-6.01, -9.64, 9.4], [-3.07, 1.66, 9.72], [-7.93, -7.93, 9.91], [-5.59, -6.62, 10.57], [-3.41, 0.66, 10.92], [-5.73, -7.72, 12.96], [-3.52, 1.76, 13.28], [-1.17, 0.45, 13.87], [-6.04, -6.68, 14.13], [-7.66, -6.8, 14.5], [-5.38, -7.15, 15.59], [-8.33, -7.26, 15.96], [-8.03, -8.81, 16.22], [-5.8, -10.12, 16.81], [-8.01, -6.22, 17.13], [-5.61, -9.13, 19.31], [-7.89, -7.43, 19.39], [-5.67, -6.14, 20.22], [-5.36, -10.19, 20.46], [-3.71, 1.07, 20.78], [-6.04, -9.75, 21.94], [-3.09, 1.7, 22.18], [-7.86, -7.87, 22.19], [-5.55, -6.75, 22.89], [-3.59, 0.9, 23.48], [-10.24, -3.3, 6.83], [-3.31, -7.36, 7.12], [-10.24, -0.42, 7.62], [-9.94, -4.45, 7.89], [-12.87, -4.4, 8.27], [-10.58, -4.06, 9.4], [-12.21, -3.92, 9.72], [-3.36, -7.93, 9.91], [-10.16, -1.04, 10.57], [-12.55, -4.91, 10.92], [-10.3, -2.15, 12.96], [-12.65, -3.82, 13.28], [-10.31, -5.13, 13.87], [-10.61, -1.11, 14.13], [-3.09, -6.8, 14.5], [-9.95, -1.57, 15.59], [-3.76, -7.26, 15.96], [-12.59, -3.24, 16.22], [-10.37, -4.54, 16.81], [-3.44, -6.22, 17.13], [-10.23, -3.56, 19.26], [-3.32, -7.47, 19.41], [-10.27, -0.59, 20.14], [-9.92, -4.6, 20.42], [-12.89, -4.63, 20.92], [-10.57, -4.11, 21.88], [-12.17, -4.01, 22.28], [-3.38, -8.03, 22.38], [-10.18, -1.2, 22.97], [-12.37, -5.02, 23.53], [-6.45, -0.97, 36.37], [-9.38, -0.17, 36.17], [-8.08, 1.03, 33.78], [-7.75, -2.16, 33.87], [-6.45, -0.96, 31.23], [-9.38, -0.17, 31.23], [-8.09, 1.09, 28.75], [-7.69, -1.98, 28.29], [-7.25, 0.02, 25.57], [-9.94, -0.11, 26.39], [-9.06, -3.36, 36.37], [-12.0, -2.56, 36.17], [-10.69, -1.36, 33.78], [-10.36, -4.55, 33.87], [-9.06, -3.35, 31.23], [-12.0, -2.56, 31.23], [-10.61, -1.52, 28.75], [-10.34, -4.62, 28.34], [-8.65, -3.79, 25.6], [-11.83, -2.28, 26.2], [-3.18, -4.95, 36.37], [-6.12, -4.15, 36.17], [-4.82, -2.96, 33.78], [-4.49, -6.14, 33.87], [-3.18, -4.95, 31.23], [-6.12, -4.15, 31.23], [-4.83, -2.88, 28.7], [-4.34, -6.02, 28.63], [-3.52, -4.72, 25.69], [-5.98, -2.74, 26.04], [-11.67, -5.75, 36.37], [-5.47, -10.53, 36.17], [-4.16, -9.33, 33.78], [-8.41, 4.22, 33.87], [-11.67, -5.74, 31.23], [-5.47, -10.52, 31.23], [-4.13, -9.33, 28.72], [-8.31, 4.38, 28.59], [-12.01, -5.29, 25.72], [-1.13, 0.49, 26.38], [-5.79, -7.34, 36.37], [-8.73, -6.54, 36.17], [-7.43, -5.35, 33.78], [-7.1, -8.53, 33.87], [-5.79, -7.34, 31.23], [-8.73, -6.54, 31.23], [-7.36, -5.25, 28.62], [-7.18, -8.72, 28.67], [-5.77, -7.5, 26.5], [-8.76, -6.7, 26.28], [-9.71, 3.02, 36.37], [-3.51, -1.76, 36.17], [-2.21, -0.57, 33.78], [-1.88, -3.75, 33.87], [-9.71, 3.02, 31.23], [-3.51, -1.76, 31.23], [-2.25, -0.6, 28.77], [-2.01, -3.96, 28.63], [-9.69, 2.94, 26.43], [-3.42, -1.62, 26.22], [-3.83, 1.42, 36.37], [-6.77, 2.22, 36.17], [-10.04, -7.74, 33.78], [-5.14, 0.23, 33.87], [-3.84, 1.42, 31.23], [-6.77, 2.22, 31.23], [-9.99, -7.7, 28.72], [-5.2, 0.26, 28.34], [-3.86, 1.38, 25.63], [-6.64, 2.86, 26.2]], "relaxed_positions_A": [[-5.67, -3.3, 6.83], [-7.88, -1.78, 7.12], [-5.67, -0.42, 7.62], [-5.37, -4.45, 7.89], [-8.3, -4.4, 8.27], [-6.01, -4.06, 9.4], [-7.64, -3.92, 9.72], [-7.93, -2.35, 9.91], [-5.59, -1.04, 10.57], [-7.98, -4.91, 10.92], [-5.73, -2.15, 12.96], [-8.08, -3.82, 13.28], [-5.74, -5.13, 13.87], [-6.04, -1.11, 14.13], [-7.66, -1.22, 14.5], [-5.38, -1.57, 15.59], [-8.33, -1.68, 15.96], [-8.03, -3.24, 16.22], [-5.8, -4.54, 16.81], [-8.01, -0.64, 17.13], [-5.68, -3.54, 19.23], [-7.92, -1.83, 19.44], [-5.67, -0.51, 19.95], [-5.37, -4.58, 20.4], [-8.31, -4.55, 20.8], [-6.05, -4.11, 21.86], [-7.67, -3.85, 22.17], [-7.93, -2.27, 22.13], [-5.48, -1.23, 22.8], [-8.08, -4.6, 23.53], [-5.67, 2.27, 6.83], [-7.88, 3.79, 7.12], [-10.24, -6.0, 7.62], [-5.37, 1.13, 7.89], [-8.3, 1.17, 8.27], [-6.01, 1.52, 9.4], [-7.64, 1.66, 9.72], [-7.93, 3.23, 9.91], [-10.16, -6.62, 10.57], [-7.98, 0.66, 10.92], [-5.73, 3.43, 12.96], [-8.08, 1.76, 13.28], [-5.74, 0.45, 13.87], [-10.61, -6.68, 14.13], [-7.66, 4.36, 14.5], [-9.95, -7.15, 15.59], [-8.33, 3.89, 15.96], [-8.03, 2.34, 16.22], [-5.8, 1.03, 16.81], [-12.58, -6.22, 17.13], [-5.59, 2.11, 19.16], [-7.91, 3.74, 19.49], [-10.25, -6.14, 20.1], [-5.34, 1.02, 20.29], [-8.32, 1.02, 20.72], [-6.02, 1.48, 21.74], [-7.63, 1.59, 22.12], [-7.96, 3.15, 22.25], [-10.11, -6.82, 22.98], [-7.86, 0.55, 23.33], [-10.24, 2.27, 6.83], [-3.31, -1.78, 7.12], [-1.1, -0.42, 7.62], [-9.94, 1.13, 7.89], [-3.73, -4.4, 8.27], [-10.58, 1.52, 9.4], [-3.07, -3.92, 9.72], [-3.36, -2.35, 9.91], [-1.02, -1.04, 10.57], [-3.41, -4.91, 10.92], [-1.16, -2.15, 12.96], [-3.52, -3.82, 13.28], [-10.31, 0.45, 13.87], [-1.47, -1.11, 14.13], [-3.09, -1.22, 14.5], [-0.81, -1.57, 15.59], [-3.76, -1.68, 15.96], [-3.46, -3.24, 16.22], [-10.37, 1.03, 16.81], [-3.44, -0.64, 17.13], [-10.25, 2.06, 19.23], [-3.3, -1.86, 19.44], [-1.12, -0.57, 20.08], [-9.94, 0.96, 20.35], [-3.76, -4.5, 20.78], [-10.59, 1.31, 21.85], [-3.04, -3.93, 22.17], [-3.22, -2.34, 22.2], [-0.97, -1.13, 23.09], [-3.51, -4.8, 23.44], [-5.67, -8.88, 6.83], [-7.88, -7.36, 7.12], [-5.67, -6.0, 7.62], [-5.37, -10.03, 7.89], [-3.73, 1.17, 8.27], [-6.01, -9.64, 9.4], [-3.07, 1.66, 9.72], [-7.93, -7.93, 9.91], [-5.59, -6.62, 10.57], [-3.41, 0.66, 10.92], [-5.73, -7.72, 12.96], [-3.52, 1.76, 13.28], [-1.17, 0.45, 13.87], [-6.04, -6.68, 14.13], [-7.66, -6.8, 14.5], [-5.38, -7.15, 15.59], [-8.33, -7.26, 15.96], [-8.03, -8.81, 16.22], [-5.8, -10.12, 16.81], [-8.01, -6.22, 17.13], [-5.61, -9.11, 19.28], [-7.89, -7.41, 19.45], [-5.67, -6.13, 20.14], [-5.36, -10.2, 20.43], [-3.73, 1.04, 20.75], [-6.06, -9.79, 21.9], [-3.11, 1.66, 22.16], [-7.89, -7.9, 22.15], [-5.58, -6.77, 22.93], [-3.62, 0.86, 23.46], [-10.24, -3.3, 6.83], [-3.31, -7.36, 7.12], [-10.24, -0.42, 7.62], [-9.94, -4.45, 7.89], [-12.87, -4.4, 8.27], [-10.58, -4.06, 9.4], [-12.21, -3.92, 9.72], [-3.36, -7.93, 9.91], [-10.16, -1.04, 10.57], [-12.55, -4.91, 10.92], [-10.3, -2.15, 12.96], [-12.65, -3.82, 13.28], [-10.31, -5.13, 13.87], [-10.61, -1.11, 14.13], [-3.09, -6.8, 14.5], [-9.95, -1.57, 15.59], [-3.76, -7.26, 15.96], [-12.59, -3.24, 16.22], [-10.37, -4.54, 16.81], [-3.44, -6.22, 17.13], [-10.22, -3.55, 19.21], [-3.32, -7.45, 19.48], [-10.26, -0.57, 20.0], [-9.92, -4.6, 20.38], [-12.9, -4.62, 20.89], [-10.57, -4.11, 21.83], [-12.17, -3.98, 22.24], [-3.38, -7.99, 22.3], [-10.2, -1.17, 23.06], [-12.37, -4.94, 23.53], [-6.38, -1.07, 36.4], [-9.32, -0.28, 36.2], [-8.02, 0.92, 33.81], [-7.69, -2.26, 33.91], [-6.38, -1.07, 31.26], [-9.32, -0.28, 31.26], [-8.04, 0.95, 28.82], [-7.61, -2.16, 28.51], [-7.45, 0.36, 25.45], [-10.08, 0.02, 26.41], [-8.99, -3.46, 36.4], [-11.93, -2.67, 36.2], [-10.63, -1.47, 33.81], [-10.3, -4.65, 33.91], [-9.0, -3.46, 31.26], [-11.93, -2.67, 31.26], [-10.52, -1.69, 28.7], [-10.32, -4.82, 28.43], [-8.16, -3.91, 25.62], [-12.0, -2.05, 26.22], [-3.12, -5.06, 36.4], [-6.06, -4.26, 36.2], [-4.75, -3.06, 33.81], [-4.43, -6.25, 33.91], [-3.12, -5.06, 31.26], [-6.06, -4.26, 31.26], [-4.77, -3.03, 28.73], [-4.23, -6.08, 28.64], [-3.67, -4.55, 25.62], [-5.94, -2.05, 26.14], [-11.61, -5.85, 36.4], [-5.41, -10.63, 36.2], [-4.1, -9.44, 33.81], [-8.34, 4.11, 33.91], [-11.61, -5.85, 31.26], [-5.4, -10.63, 31.26], [-4.12, -9.35, 28.78], [-8.19, 4.43, 28.59], [-11.99, -5.02, 25.71], [-1.14, 0.54, 26.44], [-5.73, -7.45, 36.4], [-8.67, -6.65, 36.2], [-7.37, -5.45, 33.81], [-7.04, -8.64, 33.91], [-5.73, -7.45, 31.26], [-8.67, -6.65, 31.26], [-7.35, -5.41, 28.75], [-7.19, -8.87, 28.64], [-5.8, -7.46, 26.52], [-8.77, -6.71, 26.32], [-9.65, 2.91, 36.4], [-3.45, -1.87, 36.2], [-2.14, -0.67, 33.81], [-1.82, -3.86, 33.91], [-9.65, 2.91, 31.26], [-3.45, -1.87, 31.26], [-2.16, -0.7, 28.85], [-1.97, -4.09, 28.68], [-9.65, 2.99, 26.54], [-3.27, -1.59, 26.29], [-3.77, 1.32, 36.4], [-6.71, 2.11, 36.2], [-9.98, -7.84, 33.81], [-5.08, 0.13, 33.91], [-3.77, 1.32, 31.26], [-6.71, 2.11, 31.26], [-9.98, -7.9, 28.72], [-5.13, 0.11, 28.39], [-3.88, 1.3, 25.64], [-6.69, 3.08, 26.11]], "largest_force_eV_per_A": 0.054}, "notes_on_the_results": {"warnings": ["The joined cell has rearranged, moving an atom of Ag in YAg by 2.2 Å, and another search could end elsewhere."]}, "run_times": ["structure search with the learned potential PET-MAD and D3 (220 atoms): 575 s on 16 vCPUs (AMD EPYC).", "r²SCAN+rVV10 potentials and edges of a bulk crystal in our DFT code (20 atoms): 14 s on 16 vCPUs (AMD EPYC).", "HSE06 band edges of a bulk crystal in our DFT code (20 atoms): 12 s on 16 vCPUs (AMD EPYC).", "r²SCAN+rVV10 relaxation of a slab in our DFT code (220 atoms): 3,464 s on 16 vCPUs (Intel Xeon).", "r²SCAN+rVV10 single point of a slab in our DFT code (220 atoms): 654 s on 60 vCPUs (Intel Xeon).", "r²SCAN+rVV10 relaxation of a slab in our DFT code, 2 runs (70 to 150 atoms): 46 to 150 s each on 16 vCPUs (Intel Xeon).", "r²SCAN+rVV10 single point of a slab in our DFT code, 2 runs (70 to 150 atoms): 148 to 422 s each on 16 vCPUs (Intel Xeon)."]}